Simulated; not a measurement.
{"material": "Pm-3m RuAl(110) on R-3 MgPdF₆(01-12)", "family": "metals on semiconductors and insulators", "design": {"substrate": "MgPdF6", "film": "RuAl", "fit": 1}, "method": "One abrupt interface between two stoichiometric slabs in vacuum, at 0 K, with the film strained to the substrate. Indices are on the axes of each space group's standard setting. Each crystal was relaxed beforehand in r²SCAN+rVV10 in VASP. The learned potential PET-MAD ranked its faces and endings, and with D3 chose the arrangement, and but for magnetic metals and some other magnets set the film's thinning and inner displacements and each slab's far face, which DFT holds as they are. r²SCAN+rVV10 in our DFT code (PAW, 480 eV, dipole correction) relaxed up to 6 Å on each side of the interface, and the same atoms of each slab alone, for up to three pairs of endings. The values are those of the pair with the highest work of separation less the cost of its two cuts, which is the potential's less what the bare slabs gain in DFT. Band edges are those of the unstrained bulk crystals in HSE06, plus any spin–orbit shift from r²SCAN in VASP, lined up by the atoms' potentials in each slab's middle, and followed to the interface along any field there.", "check_against_measurements": {"summary": "The barriers were compared with published measurements on 249 pairs, whatever face was measured and with a pair's two barriers related by its measured gap, and were 0.45 eV off for electrons and 0.53 for holes (root mean square), with the largest misses on wide gaps. Their differences between two substrates under one metal beat predicting none, though for electrons only narrowly without the gaps of over 5 eV, but those between two metals on one substrate didn't: they were 0.44 eV off against 0.38, though 70% of those measured at 0.2 eV or more had the right sign. The works were compared with those of 62 pairs, mostly from liquid drops on ceramics or glass and then raised by 28% (the median by which the solid metals' calculated surface energies exceed their liquids' measured surface tensions), and were 0.76 J/m² too high on average, most of all on nitrides, SiC and diamond, and their differences were worse than predicting none (1.04 against 0.54 J/m²). The dipole is unchecked. Where two metals' barriers were calculated to differ by 0.65 eV or more, the measured difference was typically a third of that, so a ranking of metals is the calculation's, and may not hold in real contacts. The 25 electron barriers that were calculated at 0.6 eV or less, with 1.5 eV or more for holes, were 0.5 eV too low on average. About a fifth of the library was added after this comparison: most of its magnets, ordered alloys and semimetals, every crystal of over 24 atoms, and those with Pr, Nd or a noble gas. Eleven electron barriers with those metals, seven of them Cr's, were then 0.77 eV off, or 0.43 without Cr on BN, which was 2.2 eV too low. Three more were stopped unfinished.", "properties": {"electron barrier": {"bar": "missed, with an error in a change of substrate of 0.63 eV, against a bar of 0.40 and 1.31 for predicting no change", "least_change_taken_as_resolved": "0.65 eV"}, "hole barrier": {"bar": "missed, with an error in a change of substrate of 0.80 eV, against a bar of 0.40 and 1.71 for predicting no change", "least_change_taken_as_resolved": "0.8 eV"}}, "failed": {"a barrier's change between two metals on one substrate": "an error of 0.44 eV, against a bar of 0.40 and 0.38 for predicting no change", "work of separation": "an error in a change of 1.04 J/m², against a bar of 0.45 and 0.54 for predicting no change"}}, "known_limit": "Against measurements of liquid metals on crystals with a gap, this method's works of separation did worse than predicting no change. They are those of ideal, clean faces, and can be many times the measured ones, above all on diamond, SiC and nitrides. Our DFT code often warns that a k-mesh, which is shifted off Γ, lacks the crystal's symmetry. For 107 bulk crystals with that warning, the HSE06 gaps were within 0.1 eV of VASP's. Its effect on the slabs is untested.", "warnings": ["Nothing tests how far the two crystals would react in time, or whether this interface could be grown. Other faces, endings or oxygen contents can give very different values."], "caution": "Some of these results are doubtful; see the notes after them.", "substrate": {"formula": "MgPdF6", "space_group": "R-3", "lattice_lengths_A": [4.859, 4.859, 13.521], "face": "(01-12)", "cells_in_the_ending": 1, "outer_planes_before_relaxing": "F, F₂ at 1.2 Å, MgPd at 1.8 Å, F₂ at 2.3 Å (the cut goes through a plane of F₂, and leaves it partly filled, with F)", "on_the_relaxed_bare_face": "each element's outermost atom lies at a depth of 0.0 Å for F, 1.7 Å for Pd and 1.9 Å for Mg", "hse06_gap_eV": 4.24, "r2scan_rvv10_gap_without_spin_orbit_coupling_eV": 2.47, "spin_orbit_coupling_included": true, "bare_ionisation_energy_eV": 11.01, "bare_electron_affinity_eV": 6.77}, "film": {"formula": "RuAl", "space_group": "Pm-3m", "lattice_lengths_A": [2.979, 2.979, 2.979], "face": "(110)", "cells_in_the_ending": 1, "outer_planes_before_relaxing": "RuAl, RuAl at 2.1 Å", "on_the_relaxed_bare_face": "each element's outermost atom lies at a depth of 0.0 Å for Ru and 0.0 Å for Al", "note": "The lattice lengths are the unstrained crystal's, and the bare levels the strained film's.", "bare_work_function_eV": 4.8}, "fit": "6 cells of RuAl(110) on 3 of MgPdF₆(01-12), with [1-11] along [01-1-1], in 77.4 Å² and 216 atoms; the film is strained by +2.9% and −0.1% in the plane and −0.7% along its normal", "values": {"electron_barrier_eV": 0.86, "hole_barrier_eV": 3.38, "work_of_separation_J_per_m2": 3.27, "shortest_distance_across_A": 1.74, "interface_dipole_eV": -2.84}, "standard_errors": {}, "definitions": {"electron_barrier_eV": "The substrate's conduction edge less the Fermi level.", "hole_barrier_eV": "The Fermi level less the substrate's valence edge.", "work_of_separation_J_per_m2": "The energy to part the interface into two relaxed slabs, with the film still strained.", "shortest_distance_across_A": "The shortest distance between an atom of the substrate and one of the film.", "interface_dipole_eV": "How far joining raises the film's levels against the substrate's, from where a common vacuum level puts them."}, "search": ["the learned potential PET-MAD, with D3's dispersion, relaxed 32 placings, and has a work of separation of 3.68 J/m² for this one", "MgPdF₆ ends, before relaxing and in one cell of its face, in F, F₂ at 1.2 Å, MgPd at 1.8 Å, F₂ at 2.3 Å (the cut goes through a plane of F₂, and leaves it partly filled, with F)", "RuAl ends, before relaxing and in one cell of its face, in RuAl, RuAl at 2.1 Å"], "other_endings": [], "bonding": "shortest distance across 1.74 Å (Al–F, the film's atom first); contacts within 1.17 times their covalent radii and 0.7 Å of both atoms' shortest: Al–F 11.6 per nm² at 1.74–1.92 Å, Ru–F 11.6 per nm² at 2.07–2.36 Å, Al–Pd 1.3 per nm² at 2.42 Å, Ru–Pd 2.6 per nm² at 2.49–2.57 Å", "structure": {"cell_A": [[0.0, 5.309, 0.0], [-14.577, 0.0, 0.0], [0.0, 0.0, 46.08]], "symbols": "F F F Mg Pd F F F F F F Mg Pd F F F F F F Mg Pd F F F F F F Mg Pd F F F F F F Mg Pd F F F F F F Mg Pd F F F F F F Mg Pd F F F F F F Mg Pd F F F F F F Mg Pd F F F F F F Mg Pd F F F F F F Mg Pd F F F F F F Mg Pd F F F F F F Mg Pd F F F F F F Mg Pd F F F F F F Mg Pd F F F F F F Mg Pd F F F F F F Mg Pd F F F F F F Mg Pd F F F Ru Al Ru Al Ru Al Ru Al Ru Al Ru Al Ru Al Ru Al Ru Al Ru Al Ru Al Ru Al Ru Al Ru Al Ru Al Ru Al Ru Al Ru Al Ru Al Ru Al Ru Al Ru Al Ru Al Ru Al Ru Al Ru Al Ru Al Ru Al Ru Al Ru Al Ru Al Ru Al Ru Al Ru Al Ru Al Ru Al", "substrate_atoms": 144, "positions_from_the_learned_potential_A": [[-5.55, 2.33, 6.53], [-8.17, 3.16, 7.72], [-8.84, 0.51, 7.71], [-7.37, 4.76, 8.46], [-9.71, 2.14, 8.25], [-5.69, 3.79, 8.76], [-6.39, 1.12, 8.76], [-9.0, 1.93, 10.07], [-8.09, 4.59, 10.23], [-5.76, 0.05, 11.37], [-6.48, 2.74, 11.39], [-9.71, 1.72, 11.91], [-7.3, 4.38, 11.96], [-8.11, 0.71, 12.49], [-8.84, 3.4, 12.5], [-6.55, 4.15, 13.71], [-5.59, 1.51, 13.77], [-8.16, 2.26, 14.98], [-8.9, 4.95, 14.99], [-7.29, 3.95, 15.53], [-9.72, 1.29, 15.53], [-5.68, 2.94, 16.06], [-6.42, 0.32, 16.08], [-8.98, 1.07, 17.28], [-8.02, 3.74, 17.35], [-5.73, 4.49, 18.55], [-6.47, 1.87, 18.57], [-9.72, 0.86, 19.1], [-7.29, 3.52, 19.1], [-8.11, 5.16, 19.63], [-8.84, 2.54, 19.65], [-6.55, 3.29, 20.85], [-5.59, 0.65, 20.92], [-8.16, 1.4, 22.12], [-8.9, 4.09, 22.14], [-7.32, 3.07, 22.68], [-9.71, 0.45, 22.64], [-5.72, 2.05, 23.24], [-6.29, 4.65, 23.33], [-8.97, 0.44, 24.43], [-8.08, 3.03, 24.54], [-5.62, 2.41, 25.97], [-6.75, 5.04, 25.76], [-8.82, 4.33, 25.68], [-7.2, 1.55, 26.66], [-8.49, 3.31, 27.38], [-8.85, 0.56, 27.2], [-6.28, 4.12, 27.9], [-0.69, 2.33, 6.53], [-3.31, 3.16, 7.72], [-3.98, 0.51, 7.71], [-2.51, 4.76, 8.46], [-4.85, 2.14, 8.25], [-0.84, 3.79, 8.76], [-1.54, 1.12, 8.76], [-4.14, 1.93, 10.07], [-3.23, 4.59, 10.23], [-0.9, 0.05, 11.37], [-1.62, 2.74, 11.39], [-4.85, 1.72, 11.91], [-2.44, 4.38, 11.96], [-3.25, 0.71, 12.49], [-3.99, 3.4, 12.5], [-1.69, 4.15, 13.71], [-0.74, 1.51, 13.77], [-3.3, 2.26, 14.98], [-4.04, 4.95, 14.99], [-2.43, 3.95, 15.53], [-4.86, 1.29, 15.53], [-0.82, 2.94, 16.06], [-1.56, 0.32, 16.08], [-4.12, 1.07, 17.28], [-3.17, 3.74, 17.35], [-0.87, 4.49, 18.55], [-1.61, 1.87, 18.57], [-4.86, 0.86, 19.1], [-2.43, 3.52, 19.1], [-3.25, 5.16, 19.63], [-3.99, 2.54, 19.65], [-1.69, 3.29, 20.85], [-0.74, 0.65, 20.92], [-3.3, 1.4, 22.12], [-4.04, 4.09, 22.14], [-2.44, 3.1, 22.64], [-4.85, 0.44, 22.66], [-0.87, 2.02, 23.25], [-1.56, 4.75, 23.26], [-4.15, 0.26, 24.49], [-3.46, 3.01, 24.53], [-0.91, 3.3, 25.36], [-1.34, 4.3, 27.77], [-5.0, 4.13, 25.46], [-2.43, 2.29, 26.07], [-3.92, 4.16, 27.17], [-3.82, 1.41, 27.4], [-1.32, 1.84, 27.66], [-10.4, 2.33, 6.53], [-13.02, 3.16, 7.72], [-13.7, 0.51, 7.71], [-12.23, 4.76, 8.46], [-14.57, 2.14, 8.25], [-10.55, 3.79, 8.76], [-11.25, 1.12, 8.76], [-13.86, 1.93, 10.07], [-12.95, 4.59, 10.23], [-10.62, 0.05, 11.37], [-11.34, 2.74, 11.39], [-14.57, 1.72, 11.91], [-12.16, 4.38, 11.96], [-12.97, 0.71, 12.49], [-13.7, 3.4, 12.5], [-11.41, 4.15, 13.71], [-10.45, 1.51, 13.77], [-13.02, 2.26, 14.98], [-13.76, 4.95, 14.99], [-12.15, 3.95, 15.53], [-14.58, 1.29, 15.53], [-10.54, 2.94, 16.06], [-11.27, 0.32, 16.08], [-13.84, 1.07, 17.28], [-12.88, 3.74, 17.35], [-10.59, 4.49, 18.55], [-11.33, 1.87, 18.57], [-14.58, 0.86, 19.1], [-12.15, 3.52, 19.1], [-12.97, 5.16, 19.63], [-13.7, 2.54, 19.65], [-11.41, 3.29, 20.85], [-10.45, 0.65, 20.92], [-13.02, 1.4, 22.12], [-13.76, 4.09, 22.14], [-12.16, 3.09, 22.6], [-0.0, 0.41, 22.68], [-10.56, 2.09, 23.24], [-11.29, 4.78, 23.22], [-13.71, 0.04, 24.5], [-12.65, 2.67, 24.63], [-10.76, 2.63, 27.77], [-10.8, 4.53, 25.84], [-13.73, 3.78, 25.8], [-11.67, 0.96, 25.29], [-13.37, 2.59, 27.36], [-13.76, 5.15, 27.18], [-11.64, 0.39, 27.9], [-12.22, 0.59, 39.55], [-9.79, 5.01, 39.52], [-11.01, 4.13, 37.47], [-11.01, 1.47, 37.51], [-12.23, 0.59, 35.42], [-9.8, 5.01, 35.41], [-11.01, 4.15, 33.37], [-11.02, 1.48, 33.32], [-12.27, 0.64, 31.17], [-9.82, 5.02, 31.32], [-11.03, 4.14, 29.34], [-11.0, 1.55, 29.15], [-9.79, 2.36, 39.55], [-7.36, 1.47, 39.52], [-8.58, 0.59, 37.47], [-8.58, 3.24, 37.51], [-9.8, 2.36, 35.42], [-7.37, 1.48, 35.41], [-8.57, 0.59, 33.35], [-8.58, 3.24, 33.34], [-9.78, 2.35, 31.23], [-7.33, 1.5, 31.28], [-8.64, 0.59, 29.31], [-8.6, 3.26, 29.17], [-4.94, 0.59, 39.55], [-2.5, 5.01, 39.52], [-3.72, 4.13, 37.47], [-3.72, 1.47, 37.51], [-4.94, 0.59, 35.42], [-2.51, 5.01, 35.41], [-3.72, 4.12, 33.35], [-3.71, 1.48, 33.33], [-4.93, 0.58, 31.25], [-2.54, 4.98, 31.29], [-3.78, 4.1, 29.23], [-3.77, 1.43, 29.16], [-7.36, 4.13, 39.55], [-4.93, 3.24, 39.52], [-6.15, 2.36, 37.47], [-6.15, 5.01, 37.51], [-7.37, 4.13, 35.42], [-4.94, 3.24, 35.41], [-6.15, 2.36, 33.35], [-6.15, 5.01, 33.33], [-7.38, 4.13, 31.24], [-4.95, 3.23, 31.27], [-6.14, 2.37, 29.18], [-6.22, 5.17, 29.28], [-2.51, 2.36, 39.55], [-0.08, 1.47, 39.52], [-1.29, 0.59, 37.47], [-1.29, 3.24, 37.51], [-2.51, 2.36, 35.42], [-0.08, 1.48, 35.41], [-1.29, 0.58, 33.34], [-1.29, 3.25, 33.3], [-2.51, 2.36, 31.18], [-0.12, 1.45, 31.32], [-1.28, 0.5, 29.35], [-1.38, 3.11, 29.05], [-0.08, 4.13, 39.55], [-12.22, 3.24, 39.52], [-13.44, 2.36, 37.47], [-13.44, 5.01, 37.51], [-0.08, 4.13, 35.42], [-12.22, 3.24, 35.41], [-13.45, 2.37, 33.34], [-13.45, 5.02, 33.31], [-0.04, 4.1, 31.06], [-12.13, 3.28, 31.36], [-13.47, 2.57, 29.4], [-13.35, 5.27, 28.87]], "relaxed_positions_A": [[-5.55, 2.33, 6.53], [-8.17, 3.16, 7.72], [-8.84, 0.51, 7.71], [-7.37, 4.76, 8.46], [-9.71, 2.14, 8.25], [-5.69, 3.79, 8.76], [-6.39, 1.12, 8.76], [-9.0, 1.93, 10.07], [-8.09, 4.59, 10.23], [-5.76, 0.05, 11.37], [-6.48, 2.74, 11.39], [-9.71, 1.72, 11.91], [-7.3, 4.38, 11.96], [-8.11, 0.71, 12.49], [-8.84, 3.4, 12.5], [-6.55, 4.15, 13.71], [-5.59, 1.51, 13.77], [-8.16, 2.26, 14.98], [-8.9, 4.95, 14.99], [-7.29, 3.95, 15.53], [-9.72, 1.29, 15.53], [-5.68, 2.94, 16.06], [-6.42, 0.32, 16.08], [-8.98, 1.07, 17.28], [-8.02, 3.74, 17.35], [-5.73, 4.49, 18.55], [-6.47, 1.87, 18.57], [-9.72, 0.86, 19.1], [-7.29, 3.52, 19.1], [-8.11, 5.16, 19.63], [-8.84, 2.54, 19.65], [-6.55, 3.29, 20.85], [-5.59, 0.65, 20.92], [-8.16, 1.4, 22.12], [-8.9, 4.09, 22.14], [-7.36, 3.06, 22.77], [-9.71, 0.45, 22.64], [-5.7, 2.06, 23.21], [-6.31, 4.66, 23.34], [-9.03, 0.47, 24.42], [-8.17, 3.14, 24.51], [-5.73, 2.39, 25.94], [-6.85, 5.1, 25.86], [-8.78, 4.43, 25.77], [-6.75, 1.34, 27.42], [-8.53, 3.34, 27.37], [-9.14, 0.58, 27.24], [-6.31, 4.03, 27.99], [-0.69, 2.33, 6.53], [-3.31, 3.16, 7.72], [-3.98, 0.51, 7.71], [-2.51, 4.76, 8.46], [-4.85, 2.14, 8.25], [-0.84, 3.79, 8.76], [-1.54, 1.12, 8.76], [-4.14, 1.93, 10.07], [-3.23, 4.59, 10.23], [-0.9, 0.05, 11.37], [-1.62, 2.74, 11.39], [-4.85, 1.72, 11.91], [-2.44, 4.38, 11.96], [-3.25, 0.71, 12.49], [-3.99, 3.4, 12.5], [-1.69, 4.15, 13.71], [-0.74, 1.51, 13.77], [-3.3, 2.26, 14.98], [-4.04, 4.95, 14.99], [-2.43, 3.95, 15.53], [-4.86, 1.29, 15.53], [-0.82, 2.94, 16.06], [-1.56, 0.32, 16.08], [-4.12, 1.07, 17.28], [-3.17, 3.74, 17.35], [-0.87, 4.49, 18.55], [-1.61, 1.87, 18.57], [-4.86, 0.86, 19.1], [-2.43, 3.52, 19.1], [-3.25, 5.16, 19.63], [-3.99, 2.54, 19.65], [-1.69, 3.29, 20.85], [-0.74, 0.65, 20.92], [-3.3, 1.4, 22.12], [-4.04, 4.09, 22.14], [-2.43, 3.09, 22.72], [-4.85, 0.43, 22.67], [-0.87, 2.03, 23.31], [-1.57, 4.75, 23.3], [-4.19, 0.21, 24.47], [-3.37, 3.01, 24.6], [-0.75, 3.39, 25.43], [-1.59, 4.21, 28.04], [-5.15, 4.13, 25.53], [-2.27, 2.39, 26.13], [-4.05, 4.36, 27.17], [-3.64, 1.56, 27.44], [-1.12, 1.85, 27.67], [-10.4, 2.33, 6.53], [-13.02, 3.16, 7.72], [-13.7, 0.51, 7.71], [-12.23, 4.76, 8.46], [-14.57, 2.14, 8.25], [-10.55, 3.79, 8.76], [-11.25, 1.12, 8.76], [-13.86, 1.93, 10.07], [-12.95, 4.59, 10.23], [-10.62, 0.05, 11.37], [-11.34, 2.74, 11.39], [-14.57, 1.72, 11.91], [-12.16, 4.38, 11.96], [-12.97, 0.71, 12.49], [-13.7, 3.4, 12.5], [-11.41, 4.15, 13.71], [-10.45, 1.51, 13.77], [-13.02, 2.26, 14.98], [-13.76, 4.95, 14.99], [-12.15, 3.95, 15.53], [-14.58, 1.29, 15.53], [-10.54, 2.94, 16.06], [-11.27, 0.32, 16.08], [-13.84, 1.07, 17.28], [-12.88, 3.74, 17.35], [-10.59, 4.49, 18.55], [-11.33, 1.87, 18.57], [-14.58, 0.86, 19.1], [-12.15, 3.52, 19.1], [-12.97, 5.16, 19.63], [-13.7, 2.54, 19.65], [-11.41, 3.29, 20.85], [-10.45, 0.65, 20.92], [-13.02, 1.4, 22.12], [-13.76, 4.09, 22.14], [-12.18, 3.07, 22.63], [0.0, 0.41, 22.73], [-10.53, 2.1, 23.15], [-11.27, 4.77, 23.18], [-13.59, 0.07, 24.58], [-12.6, 2.69, 24.6], [-10.75, 2.66, 27.81], [-10.87, 4.47, 25.82], [-13.53, 3.81, 25.86], [-11.66, 0.95, 25.31], [-13.25, 2.59, 27.41], [-13.86, 5.05, 27.34], [-11.64, 0.33, 27.95], [-12.02, 0.63, 39.61], [-9.59, 5.06, 39.59], [-10.81, 4.17, 37.54], [-10.81, 1.52, 37.57], [-12.02, 0.64, 35.49], [-9.59, 5.06, 35.47], [-10.79, 4.18, 33.43], [-10.8, 1.52, 33.35], [-12.04, 0.7, 31.18], [-9.6, 5.04, 31.37], [-10.82, 4.16, 29.37], [-10.76, 1.49, 29.11], [-9.59, 2.4, 39.61], [-7.16, 1.52, 39.59], [-8.38, 0.63, 37.54], [-8.38, 3.29, 37.57], [-9.59, 2.41, 35.49], [-7.16, 1.52, 35.47], [-8.38, 0.63, 33.4], [-8.38, 3.27, 33.36], [-9.54, 2.37, 31.19], [-7.13, 1.5, 31.34], [-8.44, 0.58, 29.19], [-8.36, 3.22, 29.09], [-4.73, 0.63, 39.61], [-2.3, 5.06, 39.59], [-3.52, 4.17, 37.54], [-3.52, 1.52, 37.57], [-4.73, 0.64, 35.49], [-2.3, 5.06, 35.47], [-3.5, 4.18, 33.44], [-3.52, 1.52, 33.39], [-4.73, 0.64, 31.3], [-2.35, 5.01, 31.37], [-3.63, 4.11, 29.2], [-3.56, 1.42, 29.21], [-7.16, 4.17, 39.61], [-4.73, 3.29, 39.59], [-5.95, 2.4, 37.54], [-5.95, 5.06, 37.57], [-7.16, 4.18, 35.49], [-4.73, 3.29, 35.47], [-5.96, 2.4, 33.41], [-5.95, 5.05, 33.38], [-7.18, 4.16, 31.21], [-4.68, 3.31, 31.45], [-5.82, 2.57, 29.38], [-5.96, 5.26, 29.24], [-2.3, 2.4, 39.61], [0.13, 1.52, 39.59], [-1.09, 0.63, 37.54], [-1.09, 3.29, 37.57], [-2.31, 2.41, 35.49], [0.13, 1.52, 35.47], [-1.1, 0.62, 33.41], [-1.07, 3.29, 33.35], [-2.32, 2.41, 31.24], [0.07, 1.47, 31.4], [-1.12, 0.54, 29.42], [-1.05, 3.01, 29.19], [0.13, 4.17, 39.61], [-12.02, 3.29, 39.59], [-13.24, 2.4, 37.54], [-13.24, 5.06, 37.57], [0.12, 4.18, 35.49], [-12.02, 3.29, 35.47], [-13.23, 2.41, 33.39], [-13.24, 5.06, 33.35], [0.14, 4.16, 31.13], [-11.92, 3.37, 31.42], [-13.22, 2.51, 29.48], [-13.21, 5.21, 28.96]], "largest_force_eV_per_A": 0.075}, "notes_on_the_results": {"warnings": ["MgPdF₆'s bare levels, and so the dipole, are those of its partly filled plane, and may be far from a real surface's. So may the line-up, where the crystals hardly bond.", "The joined cell has rearranged, moving an atom of F in MgPdF₆ by 3.7 Å, and another search could end elsewhere.", "The crystals have begun to react or mix, and the values include that. These atoms have lost at least half of their shortest bonds to their own crystal, and are bonded to the other: 1 Pd of MgPdF₆ (from F to Al), 5 F of MgPdF₆ (from Pd to Al), 3 F of MgPdF₆ (from Pd to Ru) and 2 F of MgPdF₆ (from Mg to Al)."]}, "run_times": ["structure search with the learned potential PET-MAD and D3 (216 atoms): 725 s on 16 vCPUs (AMD EPYC).", "r²SCAN+rVV10 potentials and edges of a bulk crystal in our DFT code (8 atoms): 14 s on 16 vCPUs (Intel Xeon).", "HSE06 band edges of a bulk crystal in our DFT code (8 atoms): 21 s on 16 vCPUs (Intel Xeon).", "r²SCAN+rVV10 relaxation of a slab in our DFT code, 3 runs (72 to 216 atoms): 49 to 3,051 s each on 16 vCPUs (AMD EPYC).", "r²SCAN+rVV10 single point of a slab in our DFT code, 3 runs (72 to 216 atoms): 31 to 587 s each on 16 vCPUs (AMD EPYC)."]}